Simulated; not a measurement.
{"property": "nucleation of a metal on a surface: a small cluster, flat against heaped", "metal": "Pd", "atoms": 3, "substrate": "bare monoclinic HfO₂(-111)", "series": ["Pd clusters on bare monoclinic HfO₂(-111), by the number of atoms", "Clusters of 3 atoms on bare monoclinic HfO₂(-111), by the metal", "Clusters of 3 Pd atoms, by the substrate"], "slab": "The slab was cut from the bulk crystal, with 3 trilayers, of which the lowest is held. Its back is bare and relaxed. Its cell has 108 atoms.", "method": "Plane-wave PAW DFT, with a dipole correction, a 2×2 k-mesh and 0.03 eV of Gaussian smearing, from which the energies are extrapolated to none. r²SCAN+rVV10 (cutoff 570 eV) chose the structures. PBEsol (510 eV) and rev-vdW-DF2 (510 eV) relaxed those again wherever they give a value, with no wider search. All are on r²SCAN+rVV10's lattice. In the DFT code each final energy had a search for lower electronic states with collinear spins, which doesn't try every magnetic order. There is no spin–orbit, zero-point or thermal term, and no vibrations were calculated. The free atom is in each method's lowest state, which needn't be the real atom's.", "search": "The learned potentials PET-MAD-S v1.6.0 and PET-OMat-S v1.0.0 (with D3) and a third one relaxed 370 random, grown and altered starts, and any that split or came within 4.3 Å of its periodic image was dropped. r²SCAN+rVV10 at 450 eV on a 1×1 k-mesh shifted off Γ began to relax 18 of their low structures, and went on with 8, of which 4 had the full settings. A potential also chose some of the relaxations' steps, but every structure here ends on DFT's own forces (at most 0.06 eV/Å, or 0.08 in the other relaxed methods).", "definitions": "A cluster is heaped if an atom sits on top of others, or stands over 1.2 Å above one and clearly further from the slab, so an upright one counts. Any other is called flat, and can be tilted, puckered or even three-dimensional. Either may be a saddle. One under which a bond of the slab has parted counts apart, as reacted. Reactions, alloying and defects weren't searched for. But for their difference, the energies are of the lower of flat and heaped, and a positive binding is a gain.", "known_errors": "This method missed our own marks against measurements. In r²SCAN+rVV10, dimers' binding on metals had a median error of 47% (0.09 eV; always guessing the measured median gives 34%), too strong in 6 of 14, with the right sign in 10 of 11 changes over 0.1 eV. Lone atoms' binding, nearly all on metals, had a median error of 26% (0.53 eV; always guessing the measured median gives 15%), too strong in 21 of 26, with the right sign in 48 of 62 changes over 0.1 eV. Whether the flat cluster of six is the lower gave the observed wetting in 50 of 59 pairs, and wrongly said 'wets' in 9 and 'does not wet' in 0, while guessing that metals alone are wetted gets 50. No nitride, silica or passivated face was among these. A search of twice the effort from another seed, on 25 random pairs of this sort, ended over 0.1 eV lower for 8 of 129 structures and as much higher for 1 (by at most 1.2 eV, or 11% of that one's binding against free atoms). It found 6 forms that the first hadn't, and missed 3. With a denser mesh (and a metal one layer thicker) or a wider sheet, the binding per atom of 12 clusters of four against free atoms moved by at most 0.09 eV (2%). Heaped less flat moved by at most 0.11 eV (10% of its mean size), but for one case whose new search missed the lowest heap, by 2.0 eV.", "doubts": ["Bulk Pd is magnetic in r²SCAN+rVV10, which the real metal isn't."], "energies_eV": {"heaped less flat, for the whole cluster (positive if flat is lower)": {"r²SCAN+rVV10": 0.41, "PBEsol": 0.14, "rev-vdW-DF2": 0.09}, "binding per atom, against lone adatoms": {"r²SCAN+rVV10": 0.4, "PBEsol": 0.38, "rev-vdW-DF2": 0.33}, "binding of the last atom, against a lone adatom": {"r²SCAN+rVV10": 0.87, "PBEsol": 0.88, "rev-vdW-DF2": 0.69}, "energy per atom over the bulk metal": {"r²SCAN+rVV10": 1.66, "PBEsol": 1.75, "rev-vdW-DF2": 1.65}, "binding per atom, against free atoms": {"r²SCAN+rVV10": 2.78, "PBEsol": 2.69, "rev-vdW-DF2": 2.38}}, "agreement_on_the_sign": {"heaped less flat, for the whole cluster (positive if flat is lower)": "all 3 methods agree", "binding per atom, against lone adatoms": "all 3 methods agree"}, "structures_in_r²SCAN+rVV10": {"surface_cell_ang": [[11.87, 0.0], [-4.94, 11.03]], "flat": {"shape": "planar", "raised_atoms": 0, "distances_between_neighbours_ang": [2.64, 2.71, 2.74], "each_atom's_nearest_in_the_slab_ang": ["O 2.22, O 2.30", "O 2.17", "O 2.20, O 2.42"], "heights_over_the_clean_slab's_highest_atom_but_H_ang": [0.79, 1.0, 0.85], "largest_move_of_a_slab_atom_but_H_ang": 0.31, "bader_charge_e": -0.05, "atoms'_Hirshfeld_moments_muB": [0.8, 0.2, 0.6], "moment_of_the_cell_muB": 2.0, "highest_filled_and_lowest_empty_level_on_the_mesh_from_the_vacuum_eV": [-4.98, -4.11], "binding_within_the_cluster_lifted_off_and_frozen_eV": 3.81, "binding_of_that_frozen_cluster_to_the_slab_eV": 4.54, "distance_to_its_periodic_image_ang": 9.5, "atoms_from_its_middle_ang": ["Pd -0.70 1.36 -0.09", "Pd 1.58 -0.09 0.12", "Pd -0.88 -1.27 -0.03"], "nearest_slab_atoms_ang": ["O 2.54 -1.11 -1.54", "O -1.53 -1.18 -2.13", "O -0.74 1.22 -2.30", "O -0.59 3.52 -0.86", "O -1.18 -3.53 -0.85", "Hf 0.50 -0.60 -2.26", "Hf 3.53 0.90 -1.74", "Hf -2.74 0.60 -2.05", "Hf 0.60 2.85 -2.38", "Hf -2.80 -2.83 -1.82", "O -3.29 2.69 -1.43", "O -3.90 -0.96 -1.34", "O 1.70 0.97 -3.01", "O 2.41 2.82 -1.34"]}, "heaped": {"shape": "planar", "raised_atoms": 1, "distances_between_neighbours_ang": [2.49, 2.5, 2.5], "each_atom's_nearest_in_the_slab_ang": ["Hf 4.31", "O 2.22, O 2.32", "O 2.17, O 2.44"], "heights_over_the_clean_slab's_highest_atom_but_H_ang": [2.8, 0.64, 0.79], "largest_move_of_a_slab_atom_but_H_ang": 0.44, "bader_charge_e": -0.08, "atoms'_Hirshfeld_moments_muB": [0.0, 0.2, -0.2], "moment_of_the_cell_muB": 0.0, "highest_filled_and_lowest_empty_level_on_the_mesh_from_the_vacuum_eV": [-4.98, -4.39], "binding_within_the_cluster_lifted_off_and_frozen_eV": 4.19, "binding_of_that_frozen_cluster_to_the_slab_eV": 3.75, "distance_to_its_periodic_image_ang": 10.0, "atoms_from_its_middle_ang": ["Pd 0.39 0.04 1.39", "Pd -0.05 1.21 -0.77", "Pd -0.34 -1.25 -0.62"], "nearest_slab_atoms_ang": ["O -0.98 -1.23 -2.69", "O -0.23 1.22 -2.98", "O -0.05 3.45 -1.41", "O -0.64 -3.55 -1.38", "Hf 1.03 -0.61 -2.82", "Hf -2.19 0.59 -2.59", "Hf 1.13 2.82 -2.93", "Hf -2.27 -2.86 -2.35", "O -3.35 -0.99 -1.88", "O -2.75 2.67 -1.98"]}}, "lone_adatom": {"binding_against_the_free_atom_eV": {"r²SCAN+rVV10": 2.38, "PBEsol": 2.31, "rev-vdW-DF2": 2.05}, "in_r²SCAN+rVV10": {"each_atom's_nearest_in_the_slab_ang": ["O 2.27, O 2.32, Hf 2.58"], "heights_over_the_clean_slab's_highest_atom_but_H_ang": [0.62], "largest_move_of_a_slab_atom_but_H_ang": 0.29, "bader_charge_e": 0.06, "atoms'_Hirshfeld_moments_muB": [0.0], "moment_of_the_cell_muB": 0.0, "highest_filled_and_lowest_empty_level_on_the_mesh_from_the_vacuum_eV": [-5.25, -2.56]}}, "free_atom's_unpaired_electrons": {"r²SCAN+rVV10": 0.0, "PBEsol": 0.0, "rev-vdW-DF2": 0.0, "HSE06+D3(BJ)": 0.0}, "bulk_metal_cohesive_energy_eV": {"r²SCAN+rVV10": 4.44, "PBEsol": 4.44, "rev-vdW-DF2": 4.02}, "clean_slab_in_r²SCAN+rVV10": {"band_edges_from_the_vacuum_on_a_2x2_mesh_through_Gamma_eV": [-6.84, -2.35]}, "other_runs": "Those of the lone adatom, the clean slab and the other references are in this pair's record of two atoms, and each smaller cluster's in its own.", "run_times": ["relaxations with a learned potential, and not DFT, 4 runs (111 atoms): 1 to 21 s each on one shared H100.", "search for a cluster's structures on the learned potential PET-MAD-S v1.6.0 (111 atoms): 463 s on 8 vCPUs (AMD EPYC).", "search for a cluster's structures on the learned potential PET-OMat-S v1.0.0 (111 atoms): 371 s on 8 vCPUs (AMD EPYC).", "r²SCAN+rVV10 points of a first look at a cluster, in the DFT code, 12 runs (111 atoms): 184 to 673 s each on 8 vCPUs (AMD EPYC, AMD EPYC 9755, Intel Xeon).", "r²SCAN+rVV10 points of a first look at a cluster (first steps chosen on PET-MAD-S v1.6.0, corrected to them), in the DFT code, 3 runs (111 atoms): 354 to 756 s each on 8 vCPUs (AMD EPYC 9755, Intel Xeon).", "r²SCAN+rVV10 points of a first look at a cluster (first steps chosen on PET-OMat-S v1.0.0, corrected to them), in the DFT code, 3 runs (111 atoms): 171 to 617 s each on 8 vCPUs (AMD EPYC, Intel Xeon).", "r²SCAN+rVV10 points that relax a cluster (first steps chosen on PET-OMat-S v1.0.0, corrected to them), in the DFT code, 2 runs (111 atoms): 872 to 998 s each on 8 vCPUs (AMD EPYC, Intel Xeon).", "r²SCAN+rVV10 points that relax a cluster (first steps chosen on PET-MAD-S v1.6.0, corrected to them), in the DFT code, 3 runs (111 atoms): 272 to 565 s each on 8 vCPUs (AMD EPYC 9755, Intel Xeon).", "r²SCAN+rVV10 points that relax a cluster, in the DFT code, 3 runs (111 atoms): 165 to 655 s each on 8 vCPUs (AMD EPYC, Intel Xeon).", "r²SCAN+rVV10 points that relax a cluster, with the search for lower states (first steps chosen on PET-OMat-S v1.0.0, corrected to them), in the DFT code (111 atoms): 2,318 s on 16 vCPUs (Intel Xeon).", "r²SCAN+rVV10 points that relax a cluster, with the search for lower states (first steps chosen on PET-MAD-S v1.6.0, corrected to them), in the DFT code, 2 runs (111 atoms): 2,373 to 2,580 s each on 16 vCPUs (AMD EPYC, Intel Xeon).", "r²SCAN+rVV10 points that relax a cluster, with the search for lower states, in the DFT code (111 atoms): 879 s on 16 vCPUs (AMD EPYC).", "PBEsol points that relax a cluster, with the search for lower states (first steps chosen on PET-OMat-S v1.0.0, corrected to them), in the DFT code (111 atoms): 388 s on 16 vCPUs (AMD EPYC).", "rev-vdW-DF2 points that relax a cluster, with the search for lower states (first steps chosen on PET-OMat-S v1.0.0, corrected to them), in the DFT code (111 atoms): 503 s on 16 vCPUs (AMD EPYC).", "r²SCAN+rVV10 single points of a cluster lifted off its slab, with the search for lower states, in the DFT code, 2 runs (3 atoms): 291 to 1,673 s each on 8 vCPUs (AMD EPYC 9755, Intel Xeon).", "PBEsol points that relax a cluster, with the search for lower states (first steps chosen on PET-MAD-S v1.6.0, corrected to them), in the DFT code (111 atoms): 610 s on 16 vCPUs (AMD EPYC).", "rev-vdW-DF2 points that relax a cluster, with the search for lower states (first steps chosen on PET-MAD-S v1.6.0, corrected to them), in the DFT code (111 atoms): 1,418 s on 16 vCPUs (Intel Xeon)."]}